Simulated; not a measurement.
{"series": "Adsorption of compounds of Ga on bare wurtzite ZnO(10-10)", "what_changes": "the ligands", "about": "These values are gathered from the members' own records, and the series may have further members that aren't given here. A pair of members is compared in the methods that have both. The methods disagree on it if two put it in opposite orders, each by more than any stated margin, and it's otherwise too close to tell if one is within that margin. Signs are counted likewise. A percentage is null where the mean size is within the margin. Agreement between methods doesn't show that they're right.", "quantities": [{"quantity": "adsorption energy, in eV", "methods_and_checks": ["Plane-wave PAW DFT, with one adsorbate in a periodic slab's cell. A learned potential proposed the poses, r²SCAN+rVV10 relaxed the best, and the other functionals took its lowest structure, which they relaxed again on metals and left as it was elsewhere, so another form may be lower in them. Each value is for the lowest structure found in which the adsorbate stays whole, counted from the clean slab and the free adsorbate, and is negative for binding. A member that reacted in every start, or in effect in its lowest structure, is missing. Reactions weren't searched for and no barrier was calculated, so a member with no remark on a lower product may be only metastable too. Members can also differ in their cell, as each one's coverage shows, and unlike surfaces in their slab's thickness and in how fully they're ended."], "members": [{"member": "GaCl3", "note": "0.7 per nm²; Ga bonded to the surface's O at 1.96 Å; counted from the monomer, though its vapour can be largely dimers; its class is unchecked against measurements", "r²SCAN+rVV10": -3.11, "rev-vdW-DF2": -2.63, "RPBE-D3": -2.72, "HSE06-D3": -3.15, "ωB97M-V": -3.14}, {"member": "GaMe3", "note": "0.7 per nm²; Ga bonded to the surface's O at 1.94 Å, with 1 Ga–C bond much stretched; its class is unchecked against measurements; its own record has a doubt", "r²SCAN+rVV10": -1.77, "rev-vdW-DF2": -1.48, "RPBE-D3": -1.64, "HSE06-D3": -1.82, "ωB97M-V": -1.75}, {"member": "GaEt3", "note": "0.7 per nm²; Ga bonded to the surface's O at 1.96 Å; its class is unchecked against measurements", "r²SCAN+rVV10": -2.19, "rev-vdW-DF2": -1.73, "RPBE-D3": -1.99, "HSE06-D3": -2.17, "ωB97M-V": -2.13}, {"member": "Ga(NMe2)3", "note": "0.7 per nm²; Ga bonded to the surface's O at 1.91 Å; counted from the monomer, though its vapour can be largely dimers; its class is unchecked against measurements", "r²SCAN+rVV10": -3.46, "rev-vdW-DF2": -2.92, "RPBE-D3": -3.37, "HSE06-D3": -3.41, "ωB97M-V": -3.47}], "agreement": {"margin": 0.05, "all methods": {"on_each_member's_sign": {"agree": 4, "disagree": 0}, "on_each_pair's_order": {"agree": 6, "disagree": 0}}, "rev-vdW-DF2 against r²SCAN+rVV10": {"on_each_member's_sign": {"agree": 4, "disagree": 0}, "on_each_pair's_order": {"agree": 6, "disagree": 0}, "mean_difference": 0.443, "mean_absolute_difference_as_percent_of_the_mean_size": 16.8, "mean_absolute_difference_in_changes_between_members_as_percent_of_their_mean_size": 12.9}, "RPBE-D3 against r²SCAN+rVV10": {"on_each_member's_sign": {"agree": 4, "disagree": 0}, "on_each_pair's_order": {"agree": 6, "disagree": 0}, "mean_difference": 0.202, "mean_absolute_difference_as_percent_of_the_mean_size": 7.7, "mean_absolute_difference_in_changes_between_members_as_percent_of_their_mean_size": 16.2}, "HSE06-D3 against r²SCAN+rVV10": {"on_each_member's_sign": {"agree": 4, "disagree": 0}, "on_each_pair's_order": {"agree": 6, "disagree": 0}, "mean_difference": -0.005, "mean_absolute_difference_as_percent_of_the_mean_size": 1.5, "mean_absolute_difference_in_changes_between_members_as_percent_of_their_mean_size": 6.0}, "ωB97M-V against r²SCAN+rVV10": {"on_each_member's_sign": {"agree": 4, "disagree": 0}, "on_each_pair's_order": {"agree": 6, "disagree": 0}, "mean_difference": 0.01, "mean_absolute_difference_as_percent_of_the_mean_size": 1.1, "mean_absolute_difference_in_changes_between_members_as_percent_of_their_mean_size": 5.0}}}]}